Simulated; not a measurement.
{"formula": "YAuGa3", "space_group": "I-4m2", "property": "Bader charges", "method": {"name": "r²SCAN, with Bader's analysis of the density", "program": "our DFT code", "known_error": "In our tests on over 100 crystals, our DFT code's and VASP's mean charges of an element differed by 0.01 e in the median, and by about 0.3 e at most, in perchlorates, where our DFT code's match a calculation with all the electrons."}, "notes": ["Sites are numbered by element in the order of the structure's list, and are given only where an element's atoms differ by 0.05 e or more.", "A Bader charge is not an oxidation state: in a salt it's usually smaller, and in an alloy it also counts how the atoms share the space.", "Our own script averages the atoms' charges, and gives any maximum of the density on a bond between two like atoms of a non-metal or metalloid to those atoms.", "Electrons between the atoms, as in an electride, count as an atom's unless the density has a maximum there.", "The values leave out spin–orbit coupling."], "values": {"mean_charges_e": {"Y": 1.69, "Au": -1.14, "Ga": -0.18}, "charges_of_unlike_sites_e": {"Ga1": 0.0, "Ga2": -0.28}, "mean_basin_volumes_Å3": {"Y": 16.8, "Au": 24.3, "Ga": 17.7}}, "structure": {"cell": {"a": 4.179, "c": 10.807}, "sites": [["Y", "2a", 0, 0, 0], ["Au", "2c", 0, 0.5, 0.25], ["Ga", "2d", 0, 0.5, 0.75], ["Ga", "4e", 0, 0, 0.3893]], "relaxed_in": "r²SCAN", "starting_structure": "a guess, made by putting other elements into a known structure and scaling its cell"}, "ground_state": {"method": "r²SCAN", "program": "our DFT code", "energy_above_hull_meV_per_atom": 19, "magnetic_order": "none"}, "notes_on_the_results": {"notes": ["The remaining notes are on the crystal's structure and ground state.", "The crystal lies 19 meV per atom above another structure of this formula, one built by analogy with a form of SmAuGa₃, in space group I4mm."]}, "run_times": {"this_property": ["Our DFT code, r²SCAN single point with Bader charges (5 atoms, 864 k-points): 22 s on 4 vCPUs (Intel Xeon)."]}}